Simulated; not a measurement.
{"property": "cleavage with guests", "host": "Si", "host_structure": "diamond-cubic", "plane": "(1 1 1)", "guest": "H between sites", "coverage": "3.9 per nm², which is 1 in 2 of the plane's own cells", "series": ["The cleavage of diamond-cubic Si on (1 1 1), with guests between sites, 1 in 2 cells", "The cleavage of diamond-cubic Si on (1 1 1), with H between sites"], "definition": "The guests lie in an ordered sheet at the cut. The work of separation is the energy to part the crystal at a cut, per unit area, and so is the sum of the two new faces' energies. The rigid one moves the two sides apart with no atom relaxed, and the traction is its slope with the opening. The relaxed work's change for each guest is the guest's energy on the new face less that in the crystal, which is the segregation energy in Rice and Wang's theory of embrittlement. A negative one weakens the crystal. The number of guests is fixed, as in a fast fracture, and every cell is neutral. The relaxed work takes them from their lowest form in the crystal to their lowest on a face, and the rigid one parts the crystal as it has relaxed around them. The rigid values are those of one cut. The cut one layer further along, or one that leaves the guests on the other half, can be weaker. Other defects of the same atoms in the crystal, such as a guest on a host atom's site, with that atom pushed out, weren't searched, and may be lower. The z axis is the plane's normal, so a slab's upper face is (1 1 1).", "method": "r²SCAN in VASP 6.6.1 (a patched build), on 24 sites that are 18.8 Å thick, in a cell of 3.85 × 6.66 Å, with about 12.5 Å of vacuum once they're apart. The learned potential PET-MAD ranked the plane's cuts, of which r²SCAN's lowest was taken, and searched the clean faces for a reconstruction in this cell. It then relaxed the guest from a grid over the faces and from just under them, and from the crystal's empty spheres and bonds near the cut, in 228 relaxations. r²SCAN relaxed the lowest forms, and every value and structure here is DFT's. In the crystal the plane's lattice and the cell's lean were held, and its height relaxed on the coarser mesh, so the traction at no opening isn't quite zero. Moments were tried with the guest in the crystal and on a face. Proposed forms in which a layer peels off, or a whole dense plane of a clean face slides onto other sites, were left out, since in a metastable crystal they begin another phase. The slab's middle, with 8 of its atoms, was held as in the crystal. The rest was relaxed on 16 k-points, and the energy is on 48 k-points, with Gaussian smearing of 0.1 eV and, where its faces differ, a dipole correction. A relaxation had that only if the slab has a gap and its two vacuum levels differ by over 1 eV. The closed cell has the same points in the plane, and its cut was opened by lengthening its third vector, with fewer points along that as it opens. All values are from plane waves to 600 eV and the PAW datasets Si and H_GW. Stresses were corrected for the basis's Pulay stress. Moments, parallel on each face, were tried on the atoms that lose bonds, in the rigid cut and in any low slab with a gap under 0.6 eV. A magnetic state is given if it's over 4 meV lower, so where moments are just setting in, a traction can be too high by a few per cent of the peak. PBEsol and r²SCAN+rVV10 repeated the key energies, and the traction at r²SCAN's peak, as single points on its structures, strained to their own lattices, but for r²SCAN+rVV10, which is on r²SCAN's. HSE06 repeated the relaxed work on the unstrained structures and 8 k-points, with r²SCAN's change to the finer mesh added. The other functionals had the starting moments of r²SCAN's magnetic states, and tried no others. But where the guest's odd electron had no moment, HSE06 was also run with the cell's moment held at 1 μB, and the lower state is given. Holding it moved the closed cell by under 0.01 eV. Bader's charges are from critic2. Its grid moves them by up to 0.05 e among the perfect crystal's like atoms, whose mean is given. In Si's buckled faces they make the raised atoms positive, though those are usually held to take the electrons, so they aren't a measure of how the dangling bonds are filled. Neighbours are listed out to 2.87 Å, or to 1.22 times the nearest one's distance if that is more, and gaps are those on the k-mesh. There is no spin–orbit coupling, zero-point motion or temperature.", "known_errors": "Values of this sort haven't been checked against measurements. In a few tests, a finer k-mesh, a thicker slab or single points in a second code, our DFT code, moved a guest's change in the relaxed work by about 0.01 eV, or under 1% of its cell's work. A harder search of 9 random cases moved none by over 0.01 eV. Those forms are included, but a face, or a guest on a site, may have a lower one too. The changes in the rigid work and the traction depend far more on the guest's form, and on how it lies to the cut: with N in AlN, two equally low forms give the first as 0.0 and −1.0 eV. ", "doubts": ["Some of these results are doubtful; see the notes after them."], "change_in_the_relaxed_work_eV_per_guest": {"r2SCAN": -2.66, "PBEsol": -2.18, "r2SCAN+rVV10": -2.67, "HSE06": -2.83}, "agreement_on_that_change": "The methods agree on the sign. They span 0.65 eV, or 25% of their mean size.", "change_in_the_relaxed_work_percent": {"r2SCAN": -54.9, "PBEsol": -48.0, "r2SCAN+rVV10": -50.6, "HSE06": -57.7}, "change_in_the_rigid_work_eV_per_guest": {"r2SCAN": -2.27, "PBEsol": -2.23, "r2SCAN+rVV10": -2.29}, "change_in_the_peak_traction_percent": {"r2SCAN": -41.9, "PBEsol": -36.5, "r2SCAN+rVV10": -40.3}, "agreement_on_the_traction's_change": "The methods agree on the sign. They span 5.4 percentage points, or 14% of their mean size.", "relaxed_work_of_separation_J_per_m2": {"with_guests": {"r2SCAN": 1.364, "PBEsol": 1.475, "r2SCAN+rVV10": 1.63, "HSE06": 1.293}, "clean": {"r2SCAN": 3.03, "PBEsol": 2.84, "r2SCAN+rVV10": 3.3, "HSE06": 3.06}}, "peak_traction_GPa": {"with_guests": {"r2SCAN": 12.9, "PBEsol": 13.6, "r2SCAN+rVV10": 13.6}, "clean": {"r2SCAN": 22.3, "PBEsol": 21.4, "r2SCAN+rVV10": 22.8}}, "cut": {"bonds_broken_in_the_cell": "2 Si–Si of 2.36 Å", "outermost_atoms": "2 Si on both faces", "gap_between_its_atomic_planes_ang": 2.36}, "perfect_crystal_r2SCAN": {"space_group": "Fd-3m (227)", "conventional_cell_to_which_the_indices_refer": {"a_ang": 5.44}, "gap_eV": 0.8, "atoms": [{"element": "Si", "neighbours_ang": "4 Si at 2.356", "bader_charge_e": 0.0}]}, "guest_in_the_crystal_r2SCAN": {"distance_from_the_cut's_middle_ang": 0.0, "neighbours_ang": "2 Si at 1.649", "bader_charge_e": -0.66, "expansion_along_the_normal_ang": 0.33, "gap_eV": 0.0, "starts_on_the_coarser_mesh": [{"start": "one of the search's", "ended": "as the one given"}, {"start": "one of the search's", "energy_eV": 0.17, "distance_from_the_cut's_middle_ang": 1.59, "neighbours_ang": "2 Si at 1.598"}, {"start": "one of the search's", "energy_eV": 0.21, "distance_from_the_cut's_middle_ang": 1.45, "neighbours_ang": "1 Si at 1.568, 1 Si at 1.663, 1 Si at 2.453"}, {"start": "the largest empty sphere, with a moment", "energy_eV": 0.48, "distance_from_the_cut's_middle_ang": 0.41, "neighbours_ang": "4 Si at 2.338, 1 Si at 2.720, 5 Si at 2.732", "moment_muB": 0.22}, {"start": "a shake of the best", "energy_eV": 0.0}], "structure": {"cell_ang": [[3.847, 0.0, 0.0], [0.0, 6.663, 0.0], [0.0, 0.0, 19.173]], "atoms_ang": ["Si 1.915 1.132 1.652", "Si 3.838 2.312 2.173", "Si 3.838 2.246 4.516", "Si 5.761 3.338 5.308", "Si 5.761 3.333 7.650", "Si 7.685 4.442 8.415", "Si 7.685 4.433 10.763", "Si 9.608 5.542 11.529", "Si 9.608 5.537 13.871", "Si 11.531 6.628 14.663", "Si 11.531 6.563 17.006", "Si 13.454 7.743 17.527", "Si 3.838 4.466 1.199", "Si 5.761 5.508 2.098", "Si 5.761 5.534 4.465", "Si 7.685 6.662 5.236", "Si 7.685 6.660 7.609", "Si 9.608 7.769 8.409", "Si 9.608 7.769 10.770", "Si 11.531 8.878 11.570", "Si 11.531 8.875 13.943", "Si 13.454 10.004 14.714", "Si 13.454 10.030 17.081", "Si 15.378 11.072 17.980", "H 1.915 1.106 19.176"]}}, "guest_on_a_face_r2SCAN": {"face": "upper", "height_over_the_host's_outermost_atom_ang": 1.49, "neighbours_ang": "1 Si at 1.492", "bader_charge_e": -0.63, "moment_muB": 0.0, "slab_gap_eV": 0.36, "ionisation_energy_of_the_highest_filled_level_which_may_be_a_surface_state_eV": {"upper_face": 4.85, "lower_face": 5.0}, "moment_muB_per_cell": 1.0, "starts_on_the_coarser_mesh": [{"start": "one of the search's", "energy_eV": 0.2, "face": "upper", "height_over_the_host's_outermost_atom_ang": 1.49, "neighbours_ang": "1 Si at 1.491"}, {"start": "a trial of moments", "ended": "as the one given"}, {"start": "a shake of the best", "energy_eV": 0.0}], "structure": {"cell_ang": [[3.847, 0.0, 0.0], [0.0, 6.663, 0.0], [0.0, 0.0, 29.0]], "atoms_ang": ["Si 1.921 0.025 6.323", "Si 3.844 1.151 5.849", "Si 3.844 2.287 9.398", "Si 5.768 3.318 10.249", "Si 5.768 3.331 12.532", "Si 7.691 4.442 13.317", "Si 7.691 4.442 15.672", "Si 9.614 5.552 16.458", "Si 9.614 5.553 18.808", "Si 11.538 6.658 19.595", "Si 11.538 6.661 21.962", "Si 13.461 7.780 22.646", "Si 3.844 3.123 7.163", "Si 5.768 4.512 7.115", "Si 5.768 5.482 9.337", "Si 7.691 6.654 10.077", "Si 7.691 6.663 12.532", "Si 9.614 7.773 13.317", "Si 9.614 7.773 15.672", "Si 11.538 8.883 16.458", "Si 11.538 8.883 18.819", "Si 13.461 9.997 19.599", "Si 13.461 10.003 21.959", "Si 15.384 11.105 22.726", "H -0.002 4.443 24.218"]}}, "clean_slab_r2SCAN": {"ionisation_energy_of_the_highest_filled_level_which_may_be_a_surface_state_eV": 4.96, "largest_move_from_the_crystal's_sites_ang": 1.61, "gain_over_the_plane's_own_cell_by_reconstructing_J_per_m2": 0.11}, "rigid_opening_with_guests_r2SCAN": {"columns": ["opening_ang", "energy_J_per_m2", "traction_GPa", "gap_eV", "largest_moment_muB"], "rows": ["0 | 0.0 | -0.4 | 0.0 | –", "0.25 | 0.17 | 11.5 | 0.0 | –", "0.45 | 0.405 | 12.9 | 0.0 | 0.16", "0.65 | 0.658 | 12.3 | 0.0 | 0.2", "0.9 | 0.946 | 10.7 | 0.0 | 0.22", "1.4 | 1.39 | 6.99 | 0.0 | 0.22", "2.2 | 1.701 | 1.37 | 0.12 | 0.25", "apart | 1.776 | – | 0.2 | 0.26"]}, "rigid_opening_clean_r2SCAN": {"columns": ["opening_ang", "energy_J_per_m2", "traction_GPa", "gap_eV", "largest_moment_muB"], "rows": ["0 | 0.0 | 0.01 | 0.82 | –", "0.25 | 0.252 | 17.1 | 0.8 | –", "0.45 | 0.648 | 21.6 | 0.76 | –", "0.6 | 0.979 | 22.3 | 0.72 | –", "0.65 | 1.09 | 22.2 | 0.69 | –", "0.9 | 1.627 | 20.5 | 0.51 | –", "1.4 | 2.516 | 13.9 | 0.2 | 0.09", "2.2 | 3.051 | 2.63 | 0.53 | 0.24", "apart | 3.193 | – | 0.67 | 0.26"]}, "notes_on_the_results": {"doubts": ["From either of two starts, a single point for PBEsol's value kept under half the moments of the state that it repeats, so it may be another magnetic state's.", "The clean slab's relaxation reaches its held middle, whose bonds changed by up to 4.3% and whose forces reach 0.6 eV/Å. So a thicker slab may give a lower work."]}, "run_times": ["r²SCAN relaxation of the crystal, in VASP (2 atoms): 70 s on 16 vCPUs (AMD EPYC).", "a search of cuts and their faces on the learned potential PET-MAD (12 atoms): 92 s on 16 vCPUs (AMD EPYC).", "r²SCAN relaxation of a slab, in VASP, 6 runs (12 to 25 atoms): 86 to 665 s each on 16 vCPUs (AMD EPYC, Intel Xeon).", "r²SCAN relaxation of a slab, from a shake, in VASP, 3 runs (12 to 25 atoms): 344 to 1,002 s each on 16 vCPUs (AMD EPYC).", "a search of faces in a wider cell on the learned potential PET-MAD (24 atoms): 247 s on 16 vCPUs (AMD EPYC).", "r²SCAN trial of moments, in VASP, 4 runs (24 to 25 atoms): 214 to 760 s each on 16 vCPUs (AMD EPYC, Intel Xeon).", "a search of a guest's sites on the learned potential PET-MAD (24 atoms): 148 s on 16 vCPUs (AMD EPYC).", "r²SCAN single point of the closed cell, in VASP, 5 runs (24 to 25 atoms): 44 to 227 s each on 16 vCPUs (AMD EPYC, Intel Xeon).", "r²SCAN single point of a slab, in VASP, 6 runs (24 to 25 atoms): 121 to 1,306 s each on 16 vCPUs (AMD EPYC).", "r²SCAN single point of a partly opened cut, in VASP, 13 runs (24 to 25 atoms): 158 to 1,205 s each on 16 vCPUs (AMD EPYC, Intel Xeon).", "PBEsol relaxation of the crystal, in VASP (2 atoms): 32 s on 16 vCPUs (AMD EPYC).", "PBEsol single point of the closed cell, in VASP, 2 runs (24 to 25 atoms): 75 to 81 s each on 16 vCPUs (AMD EPYC).", "PBEsol single point of a slab, in VASP, 5 runs (24 to 25 atoms): 136 to 510 s each on 16 vCPUs (AMD EPYC, Intel Xeon).", "PBEsol single point of a partly opened cut, in VASP, 3 runs (24 to 25 atoms): 81 to 254 s each on 16 vCPUs (AMD EPYC, Intel Xeon).", "r²SCAN+rVV10 single point of the closed cell, in VASP, 2 runs (24 to 25 atoms): 147 to 265 s each on 16 vCPUs (AMD EPYC, Intel Xeon).", "r²SCAN+rVV10 single point of a slab, in VASP, 4 runs (24 to 25 atoms): 337 to 848 s each on 16 vCPUs (AMD EPYC, Intel Xeon).", "r²SCAN+rVV10 single point of a partly opened cut, in VASP, 2 runs (24 to 25 atoms): 289 to 591 s each on 16 vCPUs (AMD EPYC).", "HSE06 single point of the closed cell, in VASP, 3 runs (24 to 25 atoms): 188 to 827 s each on 32 vCPUs (AMD EPYC).", "HSE06 single point of a slab, in VASP, 2 runs (24 to 25 atoms): 485 to 944 s each on 32 vCPUs (AMD EPYC, Intel Xeon).", "a search of a guest's sites under the faces on the learned potential PET-MAD, 2 runs (24 atoms): 31 to 44 s each on 16 vCPUs (AMD EPYC, Intel Xeon).", "a search of a guest's sites in the crystal on the learned potential PET-MAD (24 atoms): 64 s on 16 vCPUs (Intel Xeon).", "r²SCAN relaxation of the crystal with its guest, in VASP, 4 runs (25 atoms): 229 to 871 s each on 16 vCPUs (AMD EPYC).", "r²SCAN relaxation of the crystal with its guest, from a shake, in VASP (25 atoms): 468 s on 16 vCPUs (AMD EPYC)."]}